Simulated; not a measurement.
{"material": "P6₃/m Si₃N₄(11-20) on P2₁2₁2₁ BaGeO₃(001)", "family": "junctions of semiconductors and insulators", "design": {"substrate": "BaGeO3", "film": "Si3N4", "fit": 1}, "method": "One abrupt interface between two stoichiometric slabs in vacuum, at 0 K, with the film strained to the substrate. Indices are on the axes of each space group's standard setting. Each crystal was relaxed beforehand in r²SCAN+rVV10 in VASP. The learned potential PET-MAD ranked its faces and endings, and with D3 chose the arrangement, and but for magnetic metals and some other magnets set the film's thinning and inner displacements and each slab's far face, which DFT holds as they are. r²SCAN+rVV10 in our DFT code (PAW, 480 eV, dipole correction) relaxed up to 6 Å on each side of the interface, and the same atoms of each slab alone, for up to three pairs of endings. The values are those of the pair with the highest work of separation less the cost of its two cuts, which is the potential's less what the bare slabs gain in DFT. That pair's bare film is then compared, by its shape, with a table, made once beforehand, of the substrates that this library's calculations relaxed for the same cut of its face. Here the most like of them lies clearly above the lowest in a cell that tiles this one, of those with no more paired anions. So the film is also started from that lowest slab, strained to fit, and relaxed and run in the same way as the search's. It ends 0.07 J/m² lower, so the work of separation, the film's bare levels and the dipole are that film's. The field that carries the film's band edges to the interface in the joined cell is still fitted with the search's own film. Band edges are those of the unstrained bulk crystals in HSE06, plus any spin–orbit shift, lined up by the atoms' potentials in each slab's middle, and followed to the interface along any field there. The spin–orbit shifts of BaGeO₃ are from r²SCAN in VASP.", "check_against_measurements": {"summary": "The valence offsets were compared with published measurements on 103 pairs, whatever face was measured, and the conduction offsets on 40, many of them derived from measured gaps. They were 0.91 and 0.93 eV off (root mean square). Half of the valence offsets were within 0.38 eV, but 19 missed by over 1 eV, and the worst by 3.9 eV. Sorted afterwards, those with a face that is said to be made neutral by a partly filled plane, or with a warning of a field, did no better than predicting no change, and those with a gap of over 6 eV were about 1.2 eV off. The work and the dipole are unchecked. About a fifth of the library was added after this comparison: most of its magnets, ordered alloys and semimetals, every crystal of over 24 atoms, and those with Pr, Nd or a noble gas.", "properties": {"valence offset": {"bar": "missed, with a mean error in a change of 0.92 eV, against a bar of 0.35 and 1.76 for predicting no change", "least_change_taken_as_resolved": "0.95 eV"}, "conduction offset": {"bar": "missed, with a mean error in a change of 0.70 eV, against a bar of 0.35 and 1.42 for predicting no change", "least_change_taken_as_resolved": "0.95 eV"}}}, "warnings": ["Nothing tests how far the two crystals would react in time, or whether this interface could be grown. Other faces, endings or oxygen contents can give very different values."], "caution": "Some of these results are doubtful; see the notes after them.", "substrate": {"formula": "BaGeO3", "space_group": "P2_12_12_1", "lattice_lengths_A": [4.594, 5.7, 12.793], "face": "(001)", "cells_in_the_ending": 1, "outer_planes_before_relaxing": "O, Ba at 0.5 Å, GeO at 1.2 Å, O at 1.6 Å", "on_the_relaxed_bare_face": "each element's outermost atom lies at a depth of 0.0 Å for O, 0.4 Å for Ba and 1.1 Å for Ge", "hse06_gap_eV": 5.5, "r2scan_rvv10_gap_without_spin_orbit_coupling_eV": 4.32, "spin_orbit_coupling_included": true, "bare_ionisation_energy_eV": 6.62, "bare_electron_affinity_eV": 1.11}, "film": {"formula": "Si3N4", "space_group": "P6_3/m", "lattice_lengths_A": [7.597, 7.597, 2.903], "face": "(11-20)", "cells_in_the_ending": 1, "outer_planes_before_relaxing": "Si₂N, N at 1.1 Å, N at 1.4 Å, SiN₂ at 2.3 Å (the cut goes through a plane of Si₂N₂, and leaves it partly filled, with Si₂N)", "on_the_relaxed_bare_face": "each element's outermost atom lies at a depth of 0.0 Å for Si and 0.0 Å for N", "note": "The lattice lengths are the unstrained crystal's, and the bare levels the strained film's.", "hse06_gap_eV": 5.78, "r2scan_rvv10_gap_without_spin_orbit_coupling_eV": 4.97, "spin_orbit_coupling_included": false, "bare_ionisation_energy_eV": 6.74, "bare_electron_affinity_eV": 0.96}, "fit": "2 cells of Si₃N₄(11-20) on 3 of BaGeO₃(001), with [0001] along [010], in 78.6 Å² and 230 atoms; the film is strained by +4.7% and −1.8% in the plane and −1.5% along its normal", "values": {"valence_offset_eV": 2.74, "conduction_offset_eV": 3.02, "work_of_separation_J_per_m2": 1.93, "shortest_distance_across_A": 1.67, "interface_dipole_eV": 2.87, "alignment": "staggered (type II), with the lower conduction edge in BaGeO₃ and the higher valence edge in Si₃N₄"}, "standard_errors": {}, "definitions": {"valence_offset_eV": "The film's valence edge less the substrate's.", "conduction_offset_eV": "The film's conduction edge less the substrate's.", "work_of_separation_J_per_m2": "The energy to part the interface into two relaxed slabs, with the film still strained.", "shortest_distance_across_A": "The shortest distance between an atom of the substrate and one of the film.", "interface_dipole_eV": "How far joining raises the film's levels against the substrate's, from where a common vacuum level puts them."}, "search": ["the learned potential PET-MAD, with D3's dispersion, relaxed 32 placings of 2 pairs of endings, and has a work of separation of 2.21 J/m² for this one, against its own bare slabs", "BaGeO₃ ends, before relaxing and in one cell of its face, in O, Ba at 0.5 Å, GeO at 1.2 Å, O at 1.6 Å", "Si₃N₄ ends, before relaxing and in one cell of its face, in Si₂N, N at 1.1 Å, N at 1.4 Å, SiN₂ at 2.3 Å (the cut goes through a plane of Si₂N₂, and leaves it partly filled, with Si₂N)"], "other_endings": ["with Si₃N₄ ending in N, Si₂N at 1.0 Å, N at 1.4 Å, SiN₂ at 2.4 Å (the cut goes through a plane of Si₂N₂, and leaves it partly filled, with N), the search's own cells rank 0.14 J/m² behind in the same DFT, and that pair was taken no further"], "bonding": "shortest distance across 1.67 Å (Si–O, the film's atom first); contacts within 1.17 times their covalent radii and 0.7 Å of both atoms' shortest: Si–O 3.8 per nm² at 1.67–1.70 Å, N–Ba 8.9 per nm² at 2.58–3.28 Å, Si–Ba 2.5 per nm² at 3.23–3.51 Å", "structure": {"cell_A": [[0.0, 5.7, 0.0], [-13.781, 0.0, 0.0], [0.0, 0.0, 50.4]], "symbols": "O Ba O Ge O O Ge O Ba O O Ba O Ge O O Ge O Ba O O Ba O Ge O O Ge O Ba O O Ba O Ge O O Ge O Ba O O Ba O Ge O O Ge O Ba O O Ba O Ge O O Ge O Ba O O Ba O Ge O O Ge O Ba O O Ba O Ge O O Ge O Ba O O Ba O Ge O O Ge O Ba O Si N Si N N Si N N Si N N Si N Si Si N Si N N Si N N Si N N Si N Si Si N Si N N Si N N Si N N Si N Si Si N Si N N Si N N Si N N Si N Si Si N Si N N Si N N Si N N Si N Si Si N Si N N Si N N Si N N Si N Si Si N Si N N Si N N Si N N Si N Si Si N Si N N Si N N Si N N Si N Si Si N Si N N Si N N Si N N Si N Si Si N Si N N Si N N Si N N Si N Si", "substrate_atoms": 90, "positions_from_the_learned_potential_A": [[-8.11, 5.24, 6.53], [-5.88, 1.01, 6.93], [-8.11, 2.3, 7.46], [-8.4, 3.98, 7.65], [-5.61, 4.01, 7.99], [-7.91, 4.43, 9.35], [-6.13, 4.56, 9.61], [-5.83, 0.57, 9.7], [-8.19, 1.8, 10.42], [-5.78, 3.5, 10.92], [-8.02, 0.64, 12.79], [-5.63, 4.67, 13.27], [-7.99, 3.45, 13.92], [-7.7, 1.75, 14.07], [-5.92, 1.65, 14.39], [-8.21, 1.2, 15.71], [-5.4, 1.1, 16.03], [-5.69, 5.1, 16.18], [-7.93, 3.88, 16.84], [-5.72, 2.21, 17.31], [-8.14, 5.22, 19.51], [-6.08, 1.06, 19.5], [-8.19, 2.41, 19.63], [-8.46, 3.85, 20.5], [-5.47, 4.02, 20.74], [-7.73, 3.8, 22.18], [-6.21, 4.65, 22.24], [-6.25, 0.66, 22.32], [-8.15, 1.53, 24.66], [-5.17, 4.02, 23.53], [-3.52, 5.24, 6.53], [-1.29, 1.01, 6.93], [-3.52, 2.3, 7.46], [-3.81, 3.98, 7.65], [-1.01, 4.01, 7.99], [-3.31, 4.43, 9.35], [-1.53, 4.56, 9.61], [-1.24, 0.57, 9.7], [-3.6, 1.8, 10.42], [-1.19, 3.5, 10.92], [-3.42, 0.64, 12.79], [-1.04, 4.67, 13.27], [-3.4, 3.45, 13.92], [-3.11, 1.75, 14.07], [-1.32, 1.65, 14.39], [-3.62, 1.2, 15.71], [-0.81, 1.1, 16.03], [-1.1, 5.1, 16.18], [-3.34, 3.88, 16.84], [-1.13, 2.21, 17.31], [-3.42, 5.22, 19.11], [-1.02, 1.03, 19.56], [-3.25, 2.43, 20.3], [-3.71, 4.09, 20.34], [-0.73, 4.37, 21.05], [-3.18, 4.81, 21.92], [-1.57, 4.43, 22.54], [-1.4, 0.14, 23.58], [-3.98, 1.64, 22.64], [-1.57, 2.94, 23.48], [-12.7, 5.24, 6.53], [-10.48, 1.01, 6.93], [-12.71, 2.3, 7.46], [-13.0, 3.98, 7.65], [-10.2, 4.01, 7.99], [-12.5, 4.43, 9.35], [-10.72, 4.56, 9.61], [-10.43, 0.57, 9.7], [-12.78, 1.8, 10.42], [-10.38, 3.5, 10.92], [-12.61, 0.64, 12.79], [-10.23, 4.67, 13.27], [-12.59, 3.45, 13.92], [-12.29, 1.75, 14.07], [-10.51, 1.65, 14.39], [-12.81, 1.2, 15.71], [-10.0, 1.1, 16.03], [-10.29, 5.1, 16.18], [-12.52, 3.88, 16.84], [-10.31, 2.21, 17.31], [-12.49, 4.98, 19.42], [-10.44, 1.05, 19.73], [-12.7, 2.25, 20.56], [-12.7, 3.95, 20.8], [-10.16, 3.94, 21.07], [-12.28, 4.45, 22.48], [-10.49, 4.2, 22.85], [-9.96, 0.01, 23.45], [-12.1, 1.18, 24.32], [-10.25, 2.79, 23.78], [-4.12, 4.34, 43.87], [-3.19, 0.06, 43.52], [-1.57, 0.06, 43.02], [-0.77, 4.33, 43.32], [-5.58, 4.33, 43.05], [-6.13, 0.06, 42.19], [-7.76, 0.06, 41.96], [-12.05, 4.32, 41.97], [-13.65, 4.33, 41.75], [-0.89, 0.06, 41.18], [-5.09, 0.05, 40.73], [-11.11, 4.33, 40.58], [-10.15, 0.05, 40.39], [-8.41, 0.05, 40.41], [-4.66, 4.33, 39.88], [-2.87, 4.33, 39.72], [-1.89, 0.05, 39.65], [-7.88, 4.33, 39.58], [-12.39, 4.33, 39.31], [-12.84, 0.06, 38.48], [-0.81, 0.06, 38.29], [-5.35, 4.33, 38.29], [-7.09, 4.33, 38.07], [-7.63, 0.05, 37.26], [-12.04, 0.06, 36.96], [-4.29, 4.32, 36.9], [-3.29, 0.05, 36.86], [-1.52, 0.05, 36.7], [-11.53, 4.33, 36.13], [-9.76, 4.34, 35.98], [-8.76, 0.06, 35.93], [-1.01, 4.32, 35.87], [-5.42, 4.33, 35.57], [-5.96, 0.05, 34.76], [-7.7, 0.06, 34.54], [-12.24, 4.33, 34.54], [-0.2, 4.33, 34.33], [-0.74, 0.05, 33.51], [-5.15, 0.06, 33.21], [-11.18, 4.32, 33.16], [-10.18, 0.05, 33.12], [-8.41, 0.05, 32.96], [-4.64, 4.33, 32.39], [-2.87, 4.34, 32.23], [-1.87, 0.06, 32.19], [-7.9, 4.32, 32.13], [-12.31, 4.33, 31.83], [-12.85, 0.05, 31.02], [-0.82, 0.06, 30.81], [-5.35, 4.33, 30.82], [-7.1, 4.33, 30.58], [-7.59, 0.06, 29.76], [-12.05, 0.06, 29.49], [-4.31, 4.32, 29.45], [-3.29, 0.03, 29.39], [-1.53, 0.04, 29.24], [-11.52, 4.33, 28.63], [-9.76, 4.33, 28.57], [-8.79, 0.05, 28.42], [-1.07, 4.32, 28.37], [-5.44, 4.32, 28.14], [-6.19, 5.66, 27.35], [-7.79, 0.08, 27.04], [-12.19, 4.36, 27.07], [-0.05, 4.33, 26.94], [-0.62, 0.06, 26.09], [-5.32, 0.04, 25.74], [-4.73, 4.3, 25.09], [-2.98, 4.35, 25.22], [-1.99, 0.06, 25.15], [-4.12, 1.49, 43.87], [-3.19, 2.91, 43.52], [-1.57, 2.91, 43.02], [-0.77, 1.48, 43.32], [-5.58, 1.48, 43.05], [-6.13, 2.91, 42.19], [-7.76, 2.91, 41.96], [-12.05, 1.47, 41.97], [-13.65, 1.48, 41.75], [-0.89, 2.91, 41.18], [-5.09, 2.9, 40.73], [-11.11, 1.48, 40.58], [-10.15, 2.9, 40.39], [-8.41, 2.9, 40.41], [-4.66, 1.48, 39.88], [-2.87, 1.48, 39.72], [-1.89, 2.9, 39.65], [-7.88, 1.48, 39.58], [-12.39, 1.48, 39.31], [-12.84, 2.91, 38.48], [-0.81, 2.91, 38.29], [-5.35, 1.48, 38.29], [-7.09, 1.48, 38.07], [-7.63, 2.9, 37.26], [-12.04, 2.91, 36.96], [-4.29, 1.47, 36.9], [-3.29, 2.9, 36.86], [-1.52, 2.9, 36.7], [-11.53, 1.48, 36.13], [-9.76, 1.49, 35.98], [-8.76, 2.91, 35.93], [-1.01, 1.47, 35.87], [-5.42, 1.48, 35.57], [-5.96, 2.9, 34.76], [-7.7, 2.91, 34.54], [-12.24, 1.48, 34.54], [-0.2, 1.48, 34.33], [-0.74, 2.9, 33.51], [-5.15, 2.91, 33.21], [-11.18, 1.47, 33.16], [-10.18, 2.9, 33.12], [-8.41, 2.9, 32.96], [-4.64, 1.48, 32.39], [-2.87, 1.49, 32.23], [-1.87, 2.91, 32.19], [-7.9, 1.47, 32.13], [-12.31, 1.48, 31.83], [-12.85, 2.9, 31.02], [-0.82, 2.91, 30.81], [-5.35, 1.48, 30.77], [-7.11, 1.48, 30.59], [-7.59, 2.9, 29.76], [-12.05, 2.91, 29.49], [-4.25, 1.47, 29.45], [-3.3, 2.91, 29.38], [-1.54, 2.92, 29.24], [-11.53, 1.48, 28.63], [-9.78, 1.48, 28.53], [-8.79, 2.9, 28.42], [-1.12, 1.48, 28.4], [-5.2, 1.45, 27.88], [-6.18, 2.96, 27.38], [-7.78, 2.88, 27.06], [-12.25, 1.49, 27.08], [-0.12, 1.49, 26.99], [-0.61, 2.91, 26.04], [-5.3, 2.89, 25.82], [-4.48, 1.46, 26.17], [-2.94, 1.49, 25.38], [-2.0, 2.94, 25.12]], "relaxed_positions_A": [[-8.11, 5.24, 6.53], [-5.88, 1.01, 6.93], [-8.11, 2.3, 7.46], [-8.4, 3.98, 7.65], [-5.61, 4.01, 7.99], [-7.91, 4.43, 9.35], [-6.13, 4.56, 9.61], [-5.83, 0.57, 9.7], [-8.19, 1.8, 10.42], [-5.78, 3.5, 10.92], [-8.02, 0.64, 12.79], [-5.63, 4.67, 13.27], [-7.99, 3.45, 13.92], [-7.7, 1.75, 14.07], [-5.92, 1.65, 14.39], [-8.21, 1.2, 15.71], [-5.4, 1.1, 16.03], [-5.69, 5.1, 16.18], [-7.93, 3.88, 16.84], [-5.72, 2.21, 17.31], [-8.1, 5.27, 19.48], [-6.03, 1.11, 19.53], [-8.12, 2.47, 19.39], [-8.39, 3.84, 20.38], [-5.46, 4.12, 20.68], [-7.64, 3.65, 22.03], [-6.24, 4.65, 22.21], [-6.34, 0.66, 22.3], [-8.14, 1.52, 24.67], [-5.15, 4.08, 23.49], [-3.52, 5.24, 6.53], [-1.29, 1.01, 6.93], [-3.52, 2.3, 7.46], [-3.81, 3.98, 7.65], [-1.01, 4.01, 7.99], [-3.31, 4.43, 9.35], [-1.53, 4.56, 9.61], [-1.24, 0.57, 9.7], [-3.6, 1.8, 10.42], [-1.19, 3.5, 10.92], [-3.42, 0.64, 12.79], [-1.04, 4.67, 13.27], [-3.4, 3.45, 13.92], [-3.11, 1.75, 14.07], [-1.32, 1.65, 14.39], [-3.62, 1.2, 15.71], [-0.81, 1.1, 16.03], [-1.1, 5.1, 16.18], [-3.34, 3.88, 16.84], [-1.13, 2.21, 17.31], [-3.4, 5.22, 19.03], [-1.02, 1.08, 19.62], [-3.27, 2.46, 20.32], [-3.71, 4.13, 20.31], [-0.7, 4.38, 21.06], [-3.16, 4.92, 21.82], [-1.6, 4.48, 22.52], [-1.45, 0.19, 23.55], [-4.03, 1.64, 22.68], [-1.69, 2.99, 23.45], [-12.7, 5.24, 6.53], [-10.48, 1.01, 6.93], [-12.71, 2.3, 7.46], [-13.0, 3.98, 7.65], [-10.2, 4.01, 7.99], [-12.5, 4.43, 9.35], [-10.72, 4.56, 9.61], [-10.43, 0.57, 9.7], [-12.78, 1.8, 10.42], [-10.38, 3.5, 10.92], [-12.61, 0.64, 12.79], [-10.23, 4.67, 13.27], [-12.59, 3.45, 13.92], [-12.29, 1.75, 14.07], [-10.51, 1.65, 14.39], [-12.81, 1.2, 15.71], [-10.0, 1.1, 16.03], [-10.29, 5.1, 16.18], [-12.52, 3.88, 16.84], [-10.31, 2.21, 17.31], [-12.51, 5.14, 19.38], [-10.41, 1.1, 19.84], [-12.68, 2.39, 20.22], [-12.69, 4.03, 20.71], [-10.08, 3.83, 20.93], [-12.13, 4.46, 22.35], [-10.41, 3.9, 22.75], [-9.65, -0.52, 23.58], [-11.75, 0.45, 24.85], [-10.38, 2.33, 23.42], [-4.16, 4.41, 43.85], [-3.23, 0.13, 43.5], [-1.61, 0.13, 43.0], [-0.81, 4.41, 43.3], [-5.62, 4.4, 43.03], [-6.17, 0.13, 42.17], [-7.8, 0.13, 41.94], [-12.09, 4.39, 41.95], [-13.69, 4.4, 41.73], [-0.93, 0.13, 41.16], [-5.13, 0.12, 40.71], [-11.15, 4.4, 40.56], [-10.19, 0.12, 40.37], [-8.45, 0.13, 40.39], [-4.7, 4.4, 39.86], [-2.91, 4.4, 39.7], [-1.93, 0.13, 39.63], [-7.92, 4.4, 39.56], [-12.43, 4.4, 39.28], [-12.88, 0.13, 38.46], [-0.85, 0.13, 38.27], [-5.39, 4.4, 38.27], [-7.13, 4.4, 38.05], [-7.67, 0.12, 37.24], [-12.08, 0.13, 36.94], [-4.33, 4.4, 36.88], [-3.33, 0.12, 36.84], [-1.56, 0.12, 36.68], [-11.57, 4.4, 36.11], [-9.8, 4.41, 35.96], [-8.8, 0.13, 35.91], [-1.05, 4.39, 35.85], [-5.45, 4.4, 35.55], [-6.0, 0.12, 34.74], [-7.74, 0.13, 34.52], [-12.28, 4.4, 34.52], [-0.24, 4.4, 34.31], [-0.78, 0.12, 33.49], [-5.19, 0.13, 33.19], [-11.22, 4.4, 33.14], [-10.22, 0.12, 33.1], [-8.45, 0.12, 32.94], [-4.68, 4.4, 32.37], [-2.91, 4.41, 32.21], [-1.91, 0.13, 32.17], [-7.94, 4.39, 32.11], [-12.35, 4.4, 31.81], [-12.89, 0.12, 31.0], [-0.86, 0.13, 30.78], [-5.39, 4.4, 30.79], [-7.14, 4.39, 30.56], [-7.62, 0.12, 29.72], [-12.08, 0.13, 29.47], [-4.34, 4.39, 29.43], [-3.33, 0.1, 29.35], [-1.56, 0.11, 29.21], [-11.57, 4.41, 28.59], [-9.8, 4.39, 28.53], [-8.83, 0.12, 28.39], [-1.11, 4.39, 28.35], [-5.47, 4.38, 28.09], [-6.25, 5.72, 27.34], [-7.84, 0.13, 27.01], [-12.21, 4.45, 27.04], [-0.07, 4.4, 26.93], [-0.63, 0.13, 26.07], [-5.37, 0.1, 25.7], [-4.76, 4.35, 25.08], [-3.02, 4.42, 25.23], [-2.01, 0.12, 25.14], [-4.16, 1.56, 43.85], [-3.23, 2.98, 43.5], [-1.61, 2.98, 43.0], [-0.81, 1.56, 43.3], [-5.62, 1.55, 43.03], [-6.17, 2.98, 42.17], [-7.8, 2.98, 41.94], [-12.09, 1.54, 41.95], [-13.69, 1.55, 41.73], [-0.93, 2.98, 41.16], [-5.13, 2.97, 40.71], [-11.15, 1.55, 40.56], [-10.19, 2.97, 40.37], [-8.45, 2.98, 40.39], [-4.7, 1.55, 39.86], [-2.91, 1.55, 39.7], [-1.93, 2.98, 39.63], [-7.92, 1.55, 39.56], [-12.43, 1.55, 39.28], [-12.88, 2.98, 38.46], [-0.85, 2.98, 38.27], [-5.39, 1.55, 38.27], [-7.13, 1.55, 38.05], [-7.67, 2.97, 37.24], [-12.08, 2.98, 36.94], [-4.33, 1.55, 36.88], [-3.33, 2.97, 36.84], [-1.56, 2.97, 36.68], [-11.57, 1.55, 36.11], [-9.8, 1.56, 35.96], [-8.8, 2.98, 35.91], [-1.05, 1.54, 35.85], [-5.45, 1.55, 35.55], [-6.0, 2.97, 34.74], [-7.74, 2.98, 34.52], [-12.28, 1.55, 34.52], [-0.24, 1.55, 34.31], [-0.78, 2.97, 33.49], [-5.19, 2.98, 33.19], [-11.22, 1.55, 33.14], [-10.22, 2.97, 33.1], [-8.45, 2.97, 32.94], [-4.68, 1.55, 32.37], [-2.91, 1.56, 32.21], [-1.91, 2.98, 32.17], [-7.94, 1.54, 32.11], [-12.35, 1.55, 31.81], [-12.89, 2.97, 31.0], [-0.86, 2.98, 30.79], [-5.39, 1.54, 30.75], [-7.15, 1.54, 30.57], [-7.62, 2.96, 29.72], [-12.09, 2.99, 29.47], [-4.28, 1.53, 29.43], [-3.34, 2.97, 29.34], [-1.57, 2.98, 29.21], [-11.58, 1.56, 28.62], [-9.82, 1.54, 28.5], [-8.84, 2.97, 28.38], [-1.16, 1.55, 28.36], [-5.25, 1.5, 27.85], [-6.24, 3.02, 27.36], [-7.83, 2.94, 27.02], [-12.29, 1.6, 27.09], [-0.14, 1.58, 26.96], [-0.66, 2.99, 26.02], [-5.35, 2.94, 25.78], [-4.53, 1.51, 26.15], [-2.98, 1.55, 25.37], [-2.04, 3.01, 25.11]], "largest_force_eV_per_A": 0.037}, "notes_on_the_results": {"warnings": ["The slab of Si₃N₄ carries a field, by which its levels are put 0.24 eV lower at the interface than in its middle. The values are less sure for that.", "Alone, the slab of Si₃N₄ has states deep in its gap, as a face that isn't fully reconstructed does. Its bare levels, the dipole and the work may therefore be far from a real surface's, and so may the line-up where the crystals hardly bond.", "The joined cell has next to no gap in r²SCAN, so the offsets depend on how the states there are filled.", "The joined cell has rearranged, moving an atom of Ba in BaGeO₃ by 2.3 Å and an atom of Si in Si₃N₄ by 1.3 Å, and another search could end elsewhere.", "The crystals have begun to react or mix, and the values include that. These atoms have lost at least half of their shortest bonds to their own crystal, and are bonded to the other: 2 Ba of BaGeO₃ (from O to N).", "Alone, the slab of Si₃N₄ has rearranged, moving an atom of Si by 1.3 Å. Its bare levels are that slab's, and the work is measured against it.", "The joined cell is the search's own, and wasn't started again from the lower bare film, so it may not be the lowest. A lower one would have a higher work, and could have another line-up and dipole.", "The comparison with measurements had each search's own bare slabs and joined cell, so it doesn't test a work that is found this way."]}, "run_times": ["structure search with the learned potential PET-MAD and D3 (230 atoms): 893 s on 16 vCPUs (Intel Xeon).", "r²SCAN+rVV10 potentials and edges of a bulk crystal in our DFT code, 2 runs (14 to 20 atoms): 7 to 19 s each on 16 vCPUs (AMD EPYC).", "HSE06 band edges of a bulk crystal in our DFT code (20 atoms): 12 s on 60 vCPUs (AMD EPYC).", "HSE06 band edges of a bulk crystal in our DFT code (14 atoms): 12 s on 16 vCPUs (AMD EPYC).", "r²SCAN+rVV10 relaxation of a slab in our DFT code, 5 runs (90 to 230 atoms): 76 to 1,771 s each on 16 vCPUs (AMD EPYC).", "r²SCAN+rVV10 single point of a slab in our DFT code, 5 runs (90 to 230 atoms): 62 to 242 s each on 16 vCPUs (AMD EPYC, Intel Xeon).", "r²SCAN+rVV10 relaxation of the film that starts from the table's slab in our DFT code (140 atoms): 699 s on 16 vCPUs (Intel Xeon).", "r²SCAN+rVV10 single point of the film that starts from the table's slab in our DFT code (140 atoms): 105 s on 16 vCPUs (Intel Xeon).", "HSE06 band edges of BaGeO₃, at listed points and over the zone, in our DFT code (20 atoms): 22 s on 16 vCPUs (AMD EPYC).", "HSE06 band edges of Si₃N₄, at listed points and over the zone, in our DFT code (14 atoms): 13 s on 16 vCPUs (Intel Xeon)."]}